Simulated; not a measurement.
{"formula": "Ni2RhTe4", "space_group": "Imma", "property": "plasma frequency and Fermi velocity", "method": {"name": "r²SCAN", "program": "The DFT code and BoltzTraP2 26.3.1", "known_error": "In our tests on 28 metals, its plasma frequencies missed the measured ones by 13% in the median and were mostly too high, most of all in the magnets Fe and FeSn, at 1.7 and 2.6 times the measured."}, "notes": ["BoltzTraP2 interpolated the bands from 280 irreducible k-points. The sums over the Fermi surface are at 300 K, without spin–orbit coupling. The plasma frequency is Drude's, unscreened. All electrons are taken to have one mean free path λ, which isn't calculated. Correlations that make electrons heavier are left out."], "structure": {"cell": {"a": 7.604, "b": 7.638, "c": 10.752}, "sites": [["Ni", "4c", 0.25, 0.25, 0.25], ["Ni", "4e", 0, 0.25, 0.6252], ["Rh", "4a", 0, 0, 0], ["Te", "8h", 0, 0.017, 0.2456], ["Te", "8i", 0.2383, 0.25, 0.01]], "relaxed_in": "r²SCAN", "starting_structure": "a guess, made by putting other elements into another crystal's structure, and relaxing or resizing it with learned potentials"}, "values": {"plasma_frequency_eV": 3.09, "rms_fermi_velocity_1e5_m_per_s": 3.97, "resistivity_times_mean_free_path_1e-16_ohm_m2": 22.4, "lowest_plasma_frequency_eV": 2.97, "highest_plasma_frequency_eV": 3.3, "resistivity_times_mean_free_path_along_best_axis_1e-16_ohm_m2": 19.3, "resistivity_times_mean_free_path_along_worst_axis_1e-16_ohm_m2": 24.4}, "ground_state": {"method": "r²SCAN", "program": "dft", "energy_above_hull_meV_per_atom": 3, "magnetic_order": "none"}, "notes_on_the_results": {"notes": ["The plasma frequency is 3.30 eV along b, 2.98 along a and 2.97 along c, with a root mean square of 3.09. On their own k-mesh, these sums have 0.51 states per eV and atom at the Fermi level.", "The resistivity times λ is 19.3 × 10⁻¹⁶ Ω m² along b, 24.2 along a and 24.4 along c, with a harmonic mean of 22.4."]}, "run_times": {"this_property": ["r²SCAN single point with band energies, 5 runs (14 atoms, 5×5×5 k-mesh): from 10 s (bands at 46 k-points) to 35 s (bands at 320 k-points) on 16 vCPUs (AMD EPYC), summing to 2.0 min.", "BoltzTraP2, band interpolation and Boltzmann transport, 3 runs (14 atoms, 6 bands): from 4 s (46 irreducible k-points) to 4 s (280 irreducible k-points) on 4 vCPUs (AMD EPYC), summing to 12 s.", "Together these used 32 vCPU-minutes."]}}